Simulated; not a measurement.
{"formula": "MgAu4Al", "space_group": "C2/m", "property": "plasma frequency and Fermi velocity", "method": {"name": "r²SCAN", "program": "The DFT code and BoltzTraP2 26.3.1", "known_error": "In our tests on 28 metals, its plasma frequencies missed the measured ones by 13% in the median and were mostly too high, most of all in the magnets Fe and FeSn, at 1.7 and 2.6 times the measured."}, "notes": ["BoltzTraP2 interpolated the bands from 1513 irreducible k-points. The sums over the Fermi surface are at 300 K, without spin–orbit coupling. The plasma frequency is Drude's, unscreened. All electrons are taken to have one mean free path λ, which isn't calculated. Correlations that make electrons heavier are left out."], "structure": {"cell": {"a": 9.701, "b": 3.276, "c": 6.841, "beta": 110.85}, "sites": [["Mg", "2a", 0, 0, 0], ["Au", "4i", 0.3316, 0, 0.1819], ["Au", "4i", 0.3547, 0, 0.6596], ["Al", "2c", 0, 0, 0.5]], "relaxed_in": "r²SCAN", "starting_structure": "a guess, made by putting other elements into another crystal's structure, and relaxing or resizing it with learned potentials"}, "values": {"plasma_frequency_eV": 7.14, "rms_fermi_velocity_1e5_m_per_s": 11.2, "resistivity_times_mean_free_path_1e-16_ohm_m2": 11.1, "lowest_plasma_frequency_eV": 6.72, "highest_plasma_frequency_eV": 7.46, "resistivity_times_mean_free_path_along_best_axis_1e-16_ohm_m2": 10.2, "resistivity_times_mean_free_path_along_worst_axis_1e-16_ohm_m2": 12.4}, "ground_state": {"method": "r²SCAN", "program": "dft", "energy_above_hull_meV_per_atom": 7, "magnetic_order": "none"}, "notes_on_the_results": {"notes": ["The plasma frequency is 7.46 eV along b, 7.22 at 13° from the normal to the ab plane and 6.72 at 13° from a, with a root mean square of 7.14. On their own k-mesh, these sums have 0.26 states per eV and atom at the Fermi level.", "The resistivity times λ is 10.2 × 10⁻¹⁶ Ω m² along b, 11.0 at 15° from the normal to the ab plane and 12.4 at 15° from a, with a harmonic mean of 11.1."]}, "run_times": {"this_property": ["r²SCAN single point with band energies, 5 runs (6 atoms, 480 k-points): from 9 s (bands at 221 k-points) to 14 s (bands at 1,513 k-points) on 16 vCPUs (AMD EPYC), summing to 53 s.", "BoltzTraP2, band interpolation and Boltzmann transport, 3 runs (6 atoms, 4 bands): from 11 s (221 irreducible k-points) to 18 s (1,513 irreducible k-points) on 4 vCPUs (AMD EPYC), summing to 42 s.", "Together these used 17 vCPU-minutes."]}}